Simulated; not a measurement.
{"subject": "Segregation of Au to the Σ9 (221)[1-10] symmetric tilt boundary of Cu (fcc)", "series": ["Guests at the Σ9 (221)[1-10] symmetric tilt boundary of Cu (fcc), in which the guest changes", "Au at the grain boundaries of Cu (fcc), in which the boundary changes", "Au at the Σ9 (221)[1-10] symmetric tilt boundary of fcc metals, in which the host changes"], "method": "Plane-wave PAW r²SCAN, at a cutoff of 450 eV, with no spin–orbit coupling, zero-point energy or entropy. The periodic cell has 160 sites and one guest for every 0.77 nm² of the boundary, 9.1 Å from its images. Its size is fixed, and its second boundary, whose atoms are held, is 12.2 Å away. The learned potential PET-MAD proposed forms at the boundary from 21 starts. r²SCAN relaxed 6 of those forms, mostly the likeliest to be lowest. The perfect crystal, in a cell of 108 sites, was searched likewise. The starts had the guest both on sites and in holes, and an atom that it replaces goes to the perfect crystal. A guest beside a vacancy wasn't tried, and a large one may lie lower there. Relaxations ran to 0.015 eV/Å, looser than the program's default, on 5 k-points with a Gaussian smearing of 0.25 eV. Each energy is a single point on 31 k-points, at a smearing of 0.15 eV, with a search for lower electronic states, extrapolated to no smearing. In those the program solves a few k-points and interpolates to the rest, which isn't its default, and the search's trials take a coarser mesh. The other cells' meshes are about as dense. The other methods are such single points on r²SCAN's lowest structures, scaled to their own volume of Cu: PBEsol (360 eV, lengths × 0.9964) and RPBE (360 eV, lengths × 1.0269). Neighbours are an element's atoms up to 1.25 times as far as its nearest. A segregation energy is a form's energy less that of the guest's lowest form in the perfect crystal, so a negative one means that the boundary binds it. Whether the guest would dissolve or precipitate isn't tested.", "known_errors": "In our tests on 14 cases in metals, twice the area moved the lowest segregation energy by 0.04 eV on average (6% of the mean size, and at most 0.20 eV), and the change in the work of separation by 0.05 eV on average (5% of the mean size, and at most 0.39 eV). Harder searches on other potentials found a form over 0.05 eV lower, in the bulk or at the boundary, in none of 40 random cases, and on the faces in 1 of 40.", "lab_check": "This sort missed its lab check, of segregation energies in metals. Differences between guests' enthalpies in one metal were off by 0.43 eV, or 139% of their measured size. The median of three of our higher-energy boundaries stood for a polycrystal. Ours is the lowest site's energy at 0 K, while a measurement is made hot, and averages over many sites.", "clean_boundary": {"method": "r²SCAN", "crystal": "fcc", "sigma": 9, "disorientation_deg": 38.94, "energy_J_m2": 0.876, "excess_volume_A": 0.25, "work_of_separation_J_m2": 2.66, "roomiest_hole_radius_A": 1.96, "roomiest_hole_radius_in_the_bulk_A": 1.79, "repeat_in_coincidence_cells": 1, "found_by": "A search of 1,177 trials on interatomic potentials, ranked by the learned PET-MAD, varied the grains' slide, the boundary's number of atoms and its repeat, at the crystal's composition. r²SCAN relaxed the lowest candidates, and this is the lowest of those that ended soundly, or the simplest that ties with it."}, "in_the_perfect_crystal": [{"form": "in place of Cu", "r²SCAN": {"site_without_the_guest": {"neighbours": "12 Cu at a mean 2.53 Å", "Voronoi_volume_A3": 11.4}, "guest_to_neighbours_A": {"Cu": [2.6, 2.6, 2.6, 2.6, 2.6, 2.6, 2.6, 2.6, 2.6, 2.6, 2.6, 2.6]}, "guest_Voronoi_volume_A3": 12.4, "largest_move_of_the_host_A": 0.07, "guest_Bader_charge_e": -0.59}}], "at_the_boundary": [{"form": "in place of Cu, 1.6 Å from the plane", "such_places_per_nm2": 10.43, "r²SCAN": {"site_without_the_guest": {"neighbours": "12 Cu at a mean 2.58 Å", "Voronoi_volume_A3": 12.1}, "guest_to_neighbours_A": {"Cu": [2.55, 2.56, 2.56, 2.56, 2.59, 2.59, 2.66, 2.67, 2.68, 2.68, 2.69, 2.93]}, "guest_Voronoi_volume_A3": 13.2, "largest_move_of_the_host_A": 0.15, "guest_Bader_charge_e": -0.56, "segregation_energy_eV": -0.23}}, {"form": "in place of Cu, 1.1 Å from the plane (the roomiest site)", "such_places_per_nm2": 10.43, "r²SCAN": {"site_without_the_guest": {"neighbours": "10 Cu at a mean 2.50 Å", "Voronoi_volume_A3": 12.4}, "guest_to_neighbours_A": {"Cu": [2.45, 2.54, 2.54, 2.6, 2.6, 2.66, 2.67, 2.67, 2.68, 2.69, 2.87]}, "guest_Voronoi_volume_A3": 13.7, "largest_move_of_the_host_A": 0.2, "guest_Bader_charge_e": -0.5, "segregation_energy_eV": -0.16}}, {"form": "in place of Cu, 0.5 Å from the plane", "such_places_per_nm2": 10.43, "r²SCAN": {"site_without_the_guest": {"neighbours": "10 Cu at a mean 2.47 Å", "Voronoi_volume_A3": 11.7}, "guest_to_neighbours_A": {"Cu": [2.47, 2.55, 2.56, 2.56, 2.57, 2.57, 2.57, 2.58, 2.59, 2.59]}, "guest_Voronoi_volume_A3": 13.2, "largest_move_of_the_host_A": 0.15, "guest_Bader_charge_e": -0.58, "segregation_energy_eV": -0.11}}, {"form": "in place of Cu, 2.2 Å from the plane", "such_places_per_nm2": 10.43, "r²SCAN": {"site_without_the_guest": {"neighbours": "11 Cu at a mean 2.52 Å", "Voronoi_volume_A3": 12.0}, "guest_to_neighbours_A": {"Cu": [2.54, 2.54, 2.55, 2.55, 2.58, 2.58, 2.61, 2.61, 2.63, 2.63, 2.67]}, "guest_Voronoi_volume_A3": 13.1, "largest_move_of_the_host_A": 0.15, "guest_Bader_charge_e": -0.56, "segregation_energy_eV": -0.11}}, {"form": "in place of Cu, 3.4 Å from the plane", "such_places_per_nm2": 10.43, "r²SCAN": {"site_without_the_guest": {"neighbours": "12 Cu at a mean 2.54 Å", "Voronoi_volume_A3": 11.5}, "guest_to_neighbours_A": {"Cu": [2.59, 2.59, 2.59, 2.59, 2.59, 2.59, 2.61, 2.63, 2.63, 2.63, 2.63, 2.64]}, "guest_Voronoi_volume_A3": 12.5, "largest_move_of_the_host_A": 0.16, "guest_Bader_charge_e": -0.56, "segregation_energy_eV": -0.03}}, {"form": "in place of Cu, 2.9 Å from the plane (the tightest site)", "such_places_per_nm2": 10.43, "r²SCAN": {"site_without_the_guest": {"neighbours": "12 Cu at a mean 2.52 Å", "Voronoi_volume_A3": 11.3}, "guest_to_neighbours_A": {"Cu": [2.53, 2.57, 2.58, 2.59, 2.59, 2.59, 2.59, 2.59, 2.62, 2.62, 2.62, 2.63]}, "guest_Voronoi_volume_A3": 12.3, "largest_move_of_the_host_A": 0.14, "guest_Bader_charge_e": -0.57, "segregation_energy_eV": 0.06}}], "lowest_form": {"segregation_energy_eV": {"r²SCAN": -0.23, "PBEsol": -0.22, "RPBE": -0.17}, "agreement": "The methods agree on the sign. In r²SCAN, PBEsol and RPBE the boundary binds the guest. They span 0.06 eV, or 26% of the largest."}, "cohesion": {"method": "The cell is parted at the weakest cut that was found for the clean boundary (others may be as weak) by 13 Å of vacuum, with a dipole correction, and relaxed. The change in the work of separation is the guest's energy on the faces less that in its lowest form at the boundary (Rice and Wang's measure), so a positive one strengthens it and a negative one embrittles it. This is ideal brittle parting, with no plasticity, and it matters only as far as the guest gathers there. r²SCAN relaxed 4 of the potential's forms on the faces.", "lab_check": "This sort passed its lab check, of the sign of a guest's effect on cohesion in metals. Most of those measurements are loose, and the size of the change is unchecked.", "with_the_guest_in_its_lowest_form_on_or_just_under_either_face": {"form": "in place of Cu, 0.2 Å beyond the outermost plane of a face", "r²SCAN": {"site_without_the_guest": {"neighbours": "7 Cu at a mean 2.48 Å"}, "guest_to_neighbours_A": {"Cu": [2.59, 2.59, 2.6, 2.6, 2.61, 2.61, 2.64]}, "largest_move_of_the_host_A": 0.07, "guest_Bader_charge_e": -0.48, "change_in_work_function_eV": 0.09, "segregation_energy_eV": -0.68}, "change_in_work_of_separation_eV_per_guest": {"r²SCAN": -0.45, "PBEsol": -0.38, "RPBE": -0.4}, "at_this_coverage": {"r²SCAN": {"J_m2": -0.09, "percent_of_the_clean_work": -3.5}}, "agreement": "The methods agree on the sign. In r²SCAN, PBEsol and RPBE it lowers the work of separation of the boundary. They span 0.07 eV, or 16% of the largest."}, "with_the_guest_left_where_that_cut_finds_it": {"form": "in place of Cu, 0.8 Å beneath the outermost plane of a face, though open to the vacuum", "r²SCAN": {"site_without_the_guest": {"neighbours": "9 Cu at a mean 2.51 Å"}, "guest_to_neighbours_A": {"Cu": [2.57, 2.57, 2.57, 2.57, 2.59, 2.59, 2.73, 2.73, 2.78]}, "largest_move_of_the_host_A": 0.08, "guest_Bader_charge_e": -0.51, "change_in_work_function_eV": 0.03, "segregation_energy_eV": -0.55}, "change_in_work_of_separation_eV_per_guest": {"r²SCAN": -0.32, "PBEsol": -0.29, "RPBE": -0.28}, "at_this_coverage": {"r²SCAN": {"J_m2": -0.07, "percent_of_the_clean_work": -2.5}}, "agreement": "The methods agree on the sign. In r²SCAN, PBEsol and RPBE it lowers the work of this parting, which isn't the easiest. They span 0.04 eV, or 12% of the largest."}}, "structure": {"about": "The lowest form at the boundary, relaxed in r²SCAN, in Å, from the guest outwards. The boundary is normal to z.", "cell": [[5.057, 7.585, 0.0], [-5.057, 7.585, 0.0], [0.0, 0.0, 24.346]], "atoms": "Au 0.00 0.00 0.00; Cu 1.31 0.60 2.11; Cu -1.31 -2.04 -0.81; Cu 1.30 -2.05 -0.81; Cu -1.33 0.60 2.10; Cu -2.59 0.07 -0.05; Cu 2.59 0.07 -0.05; Cu -1.28 2.29 0.43; Cu 1.29 2.29 0.43; Cu -0.01 -0.75 -2.57; Cu 1.27 1.36 -1.93; Cu -1.28 1.36 -1.93; Cu -0.01 -1.47 2.54; Cu 0.00 -3.24 0.93; Cu 2.53 -0.73 -2.53; Cu -2.54 -0.73 -2.53; Cu -0.01 3.49 -1.39; Cu 2.52 -1.50 2.54; Cu -2.55 -1.50 2.54; Cu -0.01 1.87 3.75; Cu -2.53 -3.26 0.94; Cu 2.53 -3.26 0.94; Cu -0.01 -4.11 -1.40; Cu 3.80 0.57 2.05; Cu -3.82 0.57 2.05; Cu 0.00 4.32 0.94; Cu 1.25 -2.84 -3.17; Cu -1.28 -2.84 -3.17; Cu 3.79 1.35 -1.91; Cu -3.80 1.35 -1.91; Cu 2.52 3.48 -1.39; Cu -2.53 3.48 -1.39; Cu 1.25 0.53 -4.31; Cu -1.28 0.53 -4.31; Cu 1.25 -0.26 4.37; Cu -0.01 2.64 -3.72; Cu -1.28 -0.26 4.37; Cu 2.53 1.88 3.75; Cu -2.56 1.88 3.75; Cu 1.25 -3.66 3.05; Cu -1.27 -3.66 3.05; Cu 1.26 3.91 3.05; Cu -1.27 3.91 3.05; Cu -0.02 -1.56 -4.94; Cu 2.51 2.63 -3.73; Cu -2.54 2.63 -3.73; Cu -0.02 -2.39 4.87; Cu -1.25 -5.31 0.43; Cu 1.26 -5.31 0.43; Cu 2.51 -1.56 -4.93; Cu 3.78 0.53 -4.30; Cu -2.55 -1.56 -4.93; Cu -3.81 0.53 -4.30; Cu 3.78 -0.26 4.35; Cu -3.81 -0.26 4.35; Cu 1.25 5.60 -0.75; Cu -1.25 5.60 -0.75; Cu 1.25 4.76 -3.15; Cu -1.28 4.76 -3.15; Cu 2.51 -2.39 4.88; Cu -2.54 -2.39 4.88; Cu -0.01 -4.96 -3.73; Cu -0.02 1.01 6.13; Cu -0.02 1.80 -6.08; Cu 1.25 3.11 5.50; Cu -1.28 3.11 5.50; Cu -0.01 6.08 2.53; Cu 2.51 1.01 6.12; Cu -2.55 1.01 6.12; Cu 1.24 -3.67 -5.52; Cu -1.28 -3.67 -5.52; Cu -0.01 -5.71 3.73; Cu 2.51 1.80 -6.08; Cu 1.24 -0.29 -6.71; Cu -2.55 1.80 -6.08; Cu -1.29 -0.29 -6.71; Cu 1.24 3.92 -5.51; Cu -1.29 3.92 -5.51; Cu 1.24 -1.12 6.69; Cu -1.29 -1.12 6.69; Cu -0.02 5.19 4.87; Cu 1.24 -4.47 5.50; Cu -1.28 -4.47 5.50; Cu -0.01 6.86 -2.52; Cu 0.00 -7.50 -0.06; Cu -0.03 -2.38 -7.32; Cu 3.77 -0.29 -6.71; Cu -3.82 -0.29 -6.71; Cu 3.77 -1.12 6.68; Cu -3.81 -1.12 6.68; Cu -0.02 6.03 -4.93; Cu -0.02 -3.22 7.27; Cu 2.50 -2.38 -7.31; Cu -2.56 -2.38 -7.31; Cu 1.24 2.27 7.90; Cu -1.29 2.27 7.90; Cu 2.51 -3.23 7.27; Cu -2.55 -3.23 7.27; Cu -0.02 -5.79 -6.08; Cu -0.02 4.36 7.27; Cu -0.02 0.16 8.48; Cu 1.24 3.07 -7.84; Cu -1.29 3.07 -7.84; Cu -0.03 0.96 -8.48; Cu 2.50 0.16 8.47; Cu -2.55 0.16 8.47; Cu 2.50 0.96 -8.48; Cu -2.56 0.96 -8.48; Cu -0.03 5.20 -7.31; Cu -0.02 -6.58 6.11; Cu 1.24 -4.51 -7.84; Cu -1.29 -4.51 -7.84; Cu 1.23 -1.09 -9.13; Cu -1.30 -1.09 -9.13; Cu 1.24 -1.97 9.05; Cu -1.29 -1.97 9.05; Cu 1.24 -5.32 7.89; Cu -1.29 -5.32 7.89; Cu 3.76 -1.09 -9.13; Cu -3.83 -1.09 -9.13; Cu -0.03 -3.26 -9.64; Cu -0.03 3.52 9.67; Cu 1.23 1.43 10.28; Cu -1.29 1.43 10.28; Cu 1.23 2.27 -10.15; Cu -1.30 2.27 -10.15; Cu 2.49 -3.26 -9.64; Cu -0.03 -4.06 9.67; Cu -2.56 -3.26 -9.64; Cu -0.03 4.32 -9.64; Cu 2.50 3.52 9.67; Cu -2.56 3.52 9.67; Cu 1.24 5.62 9.04; Cu -1.29 5.62 9.04; Cu -0.03 -6.63 -8.48; Cu -0.03 -0.71 10.80; Cu 3.76 1.43 10.28; Cu -3.82 1.43 10.27; Cu 2.50 -0.71 10.80; Cu -2.56 -0.71 10.80; Cu -0.02 -7.43 8.47; Cu -0.03 -1.52 -11.24; Cu 1.23 -5.31 -10.15; Cu -1.30 -5.31 -10.15; Cu 2.49 -1.52 -11.24; Cu -2.56 -1.52 -11.24; Cu 1.23 0.53 -11.74; Cu -1.30 0.53 -11.74; Cu 1.23 -2.83 11.44; Cu -1.30 -2.83 11.44; Cu 3.76 0.53 -11.74; Cu -3.83 0.53 -11.74; Cu -0.03 2.70 12.10; Cu 1.23 4.76 11.44; Cu -1.30 4.76 11.44; Cu 2.49 2.70 12.10; Cu -2.56 2.70 12.10; Cu -0.03 6.07 -11.24; Cu -0.03 6.88 10.80; Cu -0.03 -4.88 12.10"}, "run_times": ["relaxations with the learned potential PET-MAD, which propose the guest's sites, 3 runs (108 to 160 atoms): 128 to 266 s each on 16 vCPUs (AMD EPYC).", "r²SCAN relaxation, 5 runs (108 to 160 atoms): 80 to 348 s each on 8 vCPUs (AMD EPYC).", "r²SCAN single point, with a search for lower electronic states, in the DFT code, 8 runs (108 to 160 atoms): 354 to 1,160 s each on 16 vCPUs (AMD EPYC).", "PBEsol stresses of the perfect crystal, for its lattice, in the DFT code (1 atoms): 4 s on 16 vCPUs (AMD EPYC).", "PBEsol single point, with a search for lower electronic states, in the DFT code, 2 runs (108 atoms): 319 to 320 s each on 8 vCPUs (AMD EPYC).", "RPBE stresses of the perfect crystal, for its lattice, in the DFT code (1 atoms): 5 s on 16 vCPUs (AMD EPYC).", "RPBE single point, with a search for lower electronic states, in the DFT code, 2 runs (108 atoms): 384 to 466 s each on 8 vCPUs (AMD EPYC).", "r²SCAN relaxation, 12 runs (160 to 161 atoms): 93 to 179 s each on 16 vCPUs (AMD EPYC, Intel Xeon).", "r²SCAN single point, with a search for lower electronic states, in the DFT code, 5 runs (160 atoms): 53 to 87 s each on one H200.", "PBEsol single point, with a search for lower electronic states, in the DFT code (160 atoms): 521 s on 16 vCPUs (AMD EPYC).", "PBEsol single point, with a search for lower electronic states, in the DFT code, 4 runs (160 atoms): 25 to 33 s each on one H200.", "RPBE single point, with a search for lower electronic states, in the DFT code (160 atoms): 486 s on 16 vCPUs (AMD EPYC).", "RPBE single point, with a search for lower electronic states, in the DFT code, 4 runs (160 atoms): 28 to 43 s each on one H200.", "r²SCAN relaxation (160 atoms): 14 s on one H200."]}